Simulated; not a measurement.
{"formula": "Ba2AtBr3", "space_group": "P-4m2", "property": "Bader charges", "method": {"name": "r²SCAN+rVV10, with Bader's analysis of the density", "program": "our DFT code", "known_error": "In our tests on over 100 crystals, our DFT code's and VASP's mean charges of an element differed by 0.01 e in the median, and by about 0.3 e at most, in perchlorates, where our DFT code's match a calculation with all the electrons."}, "notes": ["A Bader charge is not an oxidation state: in a salt it's usually smaller, and in an alloy it also counts how the atoms share the space.", "Our own script averages the atoms' charges, and gives any maximum of the density on a bond between two like atoms of a non-metal or metalloid to those atoms.", "The values leave out spin–orbit coupling.", "The remaining notes are on the crystal's structure and ground state.", "Nearly all the compounds of At from which the hull is built are copies of like elements' compounds, so a missing competing phase is likelier than usual.", "Spin–orbit coupling, left out unless a result names it, is strong in At. In our r²SCAN tests it raised four astatides' formation energies by 0.2 eV per At atom, lowered KAtF₄'s by as much, and narrowed the astatides' gaps by up to 0.9 eV.", "The gap of a halide in r²SCAN+rVV10 is typically 25 to 35% too narrow, by our tests.", "With spin–orbit coupling a gap in r²SCAN+rVV10 is usually too narrow, so it needn't be nearer the real one than the gap without."], "structure": {"cell": {"a": 5.574, "c": 7.895}, "sites": [["Ba", "2g", 0, 0.5, 0.2659], ["At", "1a", 0, 0, 0], ["Br", "1b", 0.5, 0.5, 0], ["Br", "1c", 0.5, 0.5, 0.5], ["Br", "1d", 0, 0, 0.5]], "relaxed_in": "r²SCAN+rVV10", "starting_structure": "a guess, made by putting other elements into another crystal's structure, with its cell estimated from like compounds, by learned potentials and a fit to DFT's volumes"}, "values": {"mean_charges_e": {"Ba": 1.56, "At": -0.69, "Br": -0.81}, "mean_basin_volumes_Å3": {"Ba": 28.5, "At": 52.6, "Br": 41.5}}, "ground_state": {"method": "r²SCAN+rVV10", "program": "our DFT code", "energy_above_hull_meV_per_atom": 89, "magnetic_order": "none"}, "notes_on_the_results": {"notes": ["The basins leave out 5% of the cell, where the density is under 0.001 electrons per bohr³."]}, "run_times": {"this_property": ["Our DFT code, r²SCAN+rVV10 single point with Bader charges (6 atoms, 150 k-points): 31 s on 4 vCPUs (Intel Xeon)."]}}